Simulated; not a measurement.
{"material": "Pm-3m CuAu₃(100) on I4₁/a SrWO₄(001)", "family": "metals on semiconductors and insulators", "design": {"substrate": "SrWO4", "film": "CuAu3", "fit": 1}, "method": "One abrupt interface between two stoichiometric slabs in vacuum, at 0 K, with the film strained to the substrate. Indices are on the axes of each space group's standard setting. Each crystal was relaxed beforehand in r²SCAN+rVV10 in VASP. The learned potential PET-MAD ranked its faces and endings, and with D3 chose the arrangement, and but for magnetic metals and some other magnets set the film's thinning and inner displacements and each slab's far face, which DFT holds as they are. r²SCAN+rVV10 in our DFT code (PAW, 480 eV, dipole correction) relaxed up to 6 Å on each side of the interface, and the same atoms of each slab alone, for up to three pairs of endings. The values are those of the pair with the highest work of separation less the cost of its two cuts, which is the potential's less what the bare slabs gain in DFT. Band edges are those of the unstrained bulk crystals in HSE06, plus any spin–orbit shift from r²SCAN in VASP, lined up by the atoms' potentials in each slab's middle, and followed to the interface along any field there.", "check_against_measurements": {"summary": "The barriers were compared with published measurements on 249 pairs, whatever face was measured and with a pair's two barriers related by its measured gap, and were 0.45 eV off for electrons and 0.53 for holes (root mean square), with the largest misses on wide gaps. Their differences between two substrates under one metal beat predicting none, though for electrons only narrowly without the gaps of over 5 eV, but those between two metals on one substrate didn't: they were 0.44 eV off against 0.38, though 70% of those measured at 0.2 eV or more had the right sign. The works were compared with those of 62 pairs, mostly from liquid drops on ceramics or glass and then raised by 28% (the median by which the solid metals' calculated surface energies exceed their liquids' measured surface tensions), and were 0.76 J/m² too high on average, most of all on nitrides, SiC and diamond, and their differences were worse than predicting none (1.04 against 0.54 J/m²). The dipole is unchecked. Where two metals' barriers were calculated to differ by 0.65 eV or more, the measured difference was typically a third of that, so a ranking of metals is the calculation's, and may not hold in real contacts. The 25 electron barriers that were calculated at 0.6 eV or less, with 1.5 eV or more for holes, were 0.5 eV too low on average. About a fifth of the library was added after this comparison: most of its magnets, ordered alloys and semimetals, every crystal of over 24 atoms, and those with Pr, Nd or a noble gas. Eleven electron barriers with those metals, seven of them Cr's, were then 0.77 eV off, or 0.43 without Cr on BN, which was 2.2 eV too low. Three more were stopped unfinished.", "properties": {"electron barrier": {"bar": "missed, with an error in a change of substrate of 0.63 eV, against a bar of 0.40 and 1.31 for predicting no change", "least_change_taken_as_resolved": "0.65 eV"}, "hole barrier": {"bar": "missed, with an error in a change of substrate of 0.80 eV, against a bar of 0.40 and 1.71 for predicting no change", "least_change_taken_as_resolved": "0.8 eV"}}, "failed": {"a barrier's change between two metals on one substrate": "an error of 0.44 eV, against a bar of 0.40 and 0.38 for predicting no change", "work of separation": "an error in a change of 1.04 J/m², against a bar of 0.45 and 0.54 for predicting no change"}}, "known_limit": "Against measurements of liquid metals on crystals with a gap, this method's works of separation did worse than predicting no change. They are those of ideal, clean faces, and can be many times the measured ones, above all on diamond, SiC and nitrides. Our DFT code often warns that a k-mesh, which is shifted off Γ, lacks the crystal's symmetry. For 107 bulk crystals with that warning, the HSE06 gaps were within 0.1 eV of VASP's. Its effect on the slabs is untested.", "warnings": ["Nothing tests how far the two crystals would react in time, or whether this interface could be grown. Other faces, endings or oxygen contents can give very different values."], "substrate": {"formula": "SrWO4", "space_group": "I4_1/a", "lattice_lengths_A": [5.406, 5.406, 11.843], "face": "(001)", "cells_in_the_ending": 1, "outer_planes_before_relaxing": "O₂, SrW at 1.0 Å, O₂ at 2.0 Å, O₂ at 3.0 Å", "on_the_relaxed_bare_face": "each element's outermost atom lies at a depth of 0.0 Å for O, 0.9 Å for Sr and 1.0 Å for W", "hse06_gap_eV": 5.95, "r2scan_rvv10_gap_without_spin_orbit_coupling_eV": 4.91, "spin_orbit_coupling_included": true, "bare_ionisation_energy_eV": 8.27, "bare_electron_affinity_eV": 2.32}, "film": {"formula": "CuAu3", "space_group": "Pm-3m", "lattice_lengths_A": [3.999, 3.999, 3.999], "face": "(100)", "cells_in_the_ending": 1, "outer_planes_before_relaxing": "CuAu, Au₂ at 2.0 Å", "on_the_relaxed_bare_face": "each element's outermost atom lies at a depth of 0.0 Å for Au and 0.2 Å for Cu", "note": "The lattice lengths are the unstrained crystal's, and the bare levels the strained film's.", "bare_work_function_eV": 5.11}, "fit": "2 cells of CuAu₃(100) on 1 of SrWO₄(001), with [01-1] along [100], in 29.2 Å² and 66 atoms; the film is strained by −4.4% and −4.4% in the plane and +6.4% along its normal", "values": {"electron_barrier_eV": 1.58, "hole_barrier_eV": 4.37, "work_of_separation_J_per_m2": 0.94, "shortest_distance_across_A": 2.02, "interface_dipole_eV": 1.21}, "standard_errors": {}, "definitions": {"electron_barrier_eV": "The substrate's conduction edge less the Fermi level.", "hole_barrier_eV": "The Fermi level less the substrate's valence edge.", "work_of_separation_J_per_m2": "The energy to part the interface into two relaxed slabs, with the film still strained.", "shortest_distance_across_A": "The shortest distance between an atom of the substrate and one of the film.", "interface_dipole_eV": "How far joining raises the film's levels against the substrate's, from where a common vacuum level puts them."}, "search": ["the learned potential PET-MAD, with D3's dispersion, relaxed 32 placings of 2 pairs of endings, and has a work of separation of 0.91 J/m² for this one", "SrWO₄ ends, before relaxing and in one cell of its face, in O₂, SrW at 1.0 Å, O₂ at 2.0 Å, O₂ at 3.0 Å", "CuAu₃ ends, before relaxing and in one cell of its face, in CuAu, Au₂ at 2.0 Å"], "other_endings": ["in the same DFT with CuAu₃ ending in Au₂, CuAu at 2.0 Å, which ranks 0.36 J/m² behind: electron barrier 2.10 eV, hole barrier 3.85 eV, dipole +0.70 eV and work of separation 0.52 J/m², with a bare work function of 5.12 eV for CuAu₃ and Au–O nearest across (its joined cell's furthest atom, of Au, moved 0.51 Å)"], "bonding": "shortest distance across 2.02 Å (Cu–O, the film's atom first); contacts within 1.17 times their covalent radii and 0.7 Å of both atoms' shortest: Cu–O 6.8 per nm² at 2.02–2.03 Å, Au–Sr 6.8 per nm² at 3.39–3.42 Å", "structure": {"cell_A": [[5.406, 0.0, 0.0], [0.0, 5.406, 0.0], [0.0, 0.0, 46.08]], "symbols": "O O Sr W O O O O Sr W O O O O Sr W O O O O Sr W O O O O Sr W O O O O Sr W O O O O Sr W O O Au Au Cu Au Au Au Cu Au Au Au Cu Au Au Au Cu Au Au Au Cu Au Au Au Cu Au", "substrate_atoms": 42, "positions_from_the_learned_potential_A": [[0.85, 4.23, 6.87], [4.55, 1.18, 6.87], [2.7, 2.7, 7.82], [5.4, 0.0, 7.87], [4.11, 4.53, 8.78], [1.29, 0.87, 8.79], [1.27, 3.52, 9.77], [4.13, 1.89, 9.77], [2.7, 0.0, 10.75], [5.4, 2.7, 10.74], [4.63, 3.96, 11.74], [0.78, 1.45, 11.73], [3.48, 1.43, 12.73], [1.93, 3.98, 12.73], [0.0, 0.0, 13.72], [2.7, 2.7, 13.72], [1.43, 1.93, 14.71], [3.98, 3.48, 14.71], [3.98, 0.78, 15.7], [1.43, 4.63, 15.7], [0.0, 2.7, 16.68], [2.7, 0.0, 16.68], [1.93, 1.27, 17.67], [3.48, 4.13, 17.67], [0.78, 4.13, 18.66], [4.63, 1.27, 18.66], [2.7, 2.7, 19.64], [0.0, 0.0, 19.64], [4.13, 4.63, 20.63], [1.27, 0.78, 20.63], [1.26, 3.48, 21.67], [4.15, 1.92, 21.67], [2.7, 0.0, 22.58], [0.0, 2.7, 22.65], [4.59, 3.96, 23.64], [0.82, 1.45, 23.64], [3.54, 1.41, 24.57], [1.88, 4.0, 24.59], [0.01, 0.0, 25.57], [2.72, 2.7, 25.49], [1.5, 1.88, 26.51], [3.94, 3.51, 26.51], [0.02, 2.69, 39.21], [2.72, 2.69, 39.21], [4.07, 4.05, 37.12], [4.07, 1.34, 37.08], [0.01, 2.7, 34.97], [2.71, 2.7, 34.97], [4.06, 4.07, 32.83], [4.06, 1.4, 32.85], [0.02, 2.68, 30.62], [2.73, 2.71, 30.61], [4.1, 3.8, 28.54], [4.09, 1.04, 28.54], [2.72, 5.39, 39.21], [0.01, 5.39, 39.21], [1.36, 1.35, 37.12], [1.36, 4.05, 37.08], [2.71, 5.4, 34.97], [0.01, 5.4, 34.97], [1.36, 1.33, 32.83], [1.36, 3.99, 32.85], [2.7, 0.01, 30.79], [5.4, 5.38, 30.8], [1.36, 1.58, 28.54], [1.35, 4.34, 28.54]], "relaxed_positions_A": [[0.85, 4.23, 6.87], [4.55, 1.18, 6.87], [2.7, 2.7, 7.82], [5.4, 0.0, 7.87], [4.11, 4.53, 8.78], [1.29, 0.87, 8.79], [1.27, 3.52, 9.77], [4.13, 1.89, 9.77], [2.7, 0.0, 10.75], [5.4, 2.7, 10.74], [4.63, 3.96, 11.74], [0.78, 1.45, 11.73], [3.48, 1.43, 12.73], [1.93, 3.98, 12.73], [0.0, 0.0, 13.72], [2.7, 2.7, 13.72], [1.43, 1.93, 14.71], [3.98, 3.48, 14.71], [3.98, 0.78, 15.7], [1.43, 4.63, 15.7], [0.0, 2.7, 16.68], [2.7, 0.0, 16.68], [1.93, 1.27, 17.67], [3.48, 4.13, 17.67], [0.78, 4.13, 18.66], [4.63, 1.27, 18.66], [2.7, 2.7, 19.64], [0.0, 0.0, 19.64], [4.13, 4.63, 20.63], [1.27, 0.78, 20.63], [1.25, 3.49, 21.63], [4.17, 1.92, 21.63], [2.71, 0.0, 22.58], [0.01, 2.71, 22.64], [4.59, 3.97, 23.61], [0.86, 1.46, 23.62], [3.6, 1.43, 24.49], [1.86, 4.01, 24.52], [0.04, 0.02, 25.6], [2.75, 2.72, 25.4], [1.58, 1.88, 26.45], [3.95, 3.53, 26.43], [-0.09, 2.67, 39.24], [2.61, 2.67, 39.24], [3.96, 4.03, 37.14], [3.96, 1.32, 37.11], [-0.1, 2.67, 34.99], [2.61, 2.67, 34.99], [3.94, 4.03, 33.01], [3.95, 1.37, 32.81], [0.25, 2.32, 30.66], [2.95, 3.05, 30.61], [4.12, 3.74, 28.43], [4.2, 1.02, 28.59], [2.61, 5.37, 39.24], [-0.09, 5.37, 39.24], [1.26, 1.32, 37.14], [1.26, 4.02, 37.11], [2.61, 5.38, 34.99], [-0.1, 5.38, 34.99], [1.22, 1.3, 32.99], [1.28, 3.98, 32.81], [2.28, 0.37, 30.78], [4.97, 4.99, 30.84], [1.58, 1.67, 28.48], [1.29, 4.37, 28.6]], "largest_force_eV_per_A": 0.027}, "run_times": ["structure search with the learned potential PET-MAD and D3 (66 atoms): 174 s on 16 vCPUs (AMD EPYC).", "r²SCAN+rVV10 potentials and edges of a bulk crystal in our DFT code (12 atoms): 6 s on 16 vCPUs (AMD EPYC).", "HSE06 band edges of a bulk crystal in our DFT code (12 atoms): 15 s on 16 vCPUs (Intel Xeon).", "r²SCAN+rVV10 relaxation of a slab in our DFT code, 5 runs (24 to 66 atoms): 38 to 1,104 s each on 16 vCPUs (AMD EPYC, Intel Xeon).", "r²SCAN+rVV10 single point of a slab in our DFT code, 5 runs (24 to 66 atoms): 36 to 384 s each on 16 vCPUs (AMD EPYC, Intel Xeon)."]}